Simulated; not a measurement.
{"series": "Core-level shifts of the host's atoms around a guest on a site of Ga next to an interstitial H in β-Ga₂O₃", "what_changes": "the guest and the charge, and with them at times the shape or the kind of site", "about": "These values are gathered from the members' own records, and the series may have further members that aren't given here. A pair of members is compared in the methods that have both. The methods disagree on it if two put it in opposite orders, each by more than any stated margin, and it's otherwise too close to tell if one is within that margin. Signs are counted likewise. A percentage is null where the mean size is within the margin. Agreement between methods doesn't show that they're right.", "quantities": [{"quantity": "the O 1s shift of any O that is bonded to H, or else of the defect's own O, or else of the one whose bonds it changes most, or if our count of bonds finds none, of the one within 5.5 Å that has the largest initial-state shift, against its own site in the perfect crystal (or, if it's on none, the mean of the sites), in eV", "methods_and_checks": ["Each is a ΔSCF shift in VASP, with a whole core hole, on r²SCAN's structure in a cell of 170 sites, and is positive for a higher binding energy. A small v is a vacancy. This method missed its lab check: r²SCAN's shifts of hosts' atoms were a mean 56% off those measured for the same bonds at surfaces, at interfaces and in films, mostly too large at charged defects and too small at neutral ones, and its shifts of guests were 89% off. That of Si–H in silicon had the wrong sign, and no metal's line was checked."], "members": [{"member": "Al_Ga–H_i(+1)", "note": "The O is on or near a site of its own, 1.0 Å from the nearest part of the defect, and has 1 H at 0.98 Å and 3 Ga at 1.94 to 2.14 Å. The site of Ga that holds Al is of kind 2 of 2, which has 6 O at 1.94 to 2.08 Å in the perfect crystal.", "r²SCAN": 2.66, "HSE06": 2.69, "PBEsol": 2.45}, {"member": "Be_Ga–H_i(0)", "note": "The O is on or near a site of its own, 1.0 Å from the nearest part of the defect, and has 1 H at 0.97 Å, 1 Be at 1.94 Å and 2 Ga at 2.08 Å. The site of Ga that holds Be is of kind 1 of 2, which has 4 O at 1.84 to 1.87 Å in the perfect crystal.", "r²SCAN": 1.67, "HSE06": 1.66, "PBEsol": 1.5}, {"member": "Ca_Ga–H_i(0)", "note": "The O is on or near a site of its own, 1.0 Å from the nearest part of the defect, and has 1 H at 1.01 Å, 2 Ga at 1.90 to 2.07 Å and 1 Ca at 2.32 Å. The site of Ga that holds Ca is of kind 2 of 2, which has 6 O at 1.94 to 2.07 Å in the perfect crystal.", "r²SCAN": 1.64, "HSE06": 1.66, "PBEsol": 1.48}, {"member": "Ge_Ga–H_i(0)", "note": "The O is on or near a site of its own, 1.9 Å from the nearest part of the defect, and has 1 Ge at 1.85 Å and 2 Ga at 1.87 to 2.03 Å. The site of Ga that holds Ge is of kind 1 of 2, which has 4 O at 1.84 to 1.87 Å in the perfect crystal. Another O shifts the other way, by -0.22 eV in r²SCAN.", "r²SCAN": 0.22, "HSE06": 0.22, "PBEsol": 0.19}, {"member": "Hf_Ga–H_i(0)", "note": "The O is on or near a site of its own, 2.1 Å from the nearest part of the defect, and has 2 Ga at 1.86 to 1.87 Å and 1 Hf at 2.05 Å. The site of Ga that holds Hf is of kind 2 of 2, which has 6 O at 1.94 to 2.07 Å in the perfect crystal. Another O shifts the other way, by -0.47 eV in r²SCAN.", "r²SCAN": 0.27, "HSE06": 0.27, "PBEsol": 0.25}, {"member": "In_Ga–H_i(+1)", "note": "The O is on or near a site of its own, 1.0 Å from the nearest part of the defect, and has 1 H at 1.00 Å, 2 Ga at 1.93 to 2.12 Å and 1 In at 2.26 Å. The site of Ga that holds In is of kind 2 of 2, which has 6 O at 1.94 to 2.07 Å in the perfect crystal.", "r²SCAN": 2.39, "HSE06": 2.43, "PBEsol": 2.19}, {"member": "Li_Ga–H_i(-1)", "note": "The O is on or near a site of its own, 1.0 Å from the nearest part of the defect, and has 1 H at 0.97 Å, 2 Ga at 1.99 Å and 1 Li at 2.05 Å. The site of Ga that holds Li is of kind 1 of 2, which has 4 O at 1.84 to 1.87 Å in the perfect crystal. Another O shifts the other way, by -1.68 eV in r²SCAN.", "r²SCAN": 1.22, "HSE06": 1.22, "PBEsol": 1.06}, {"member": "Mg_Ga–H_i(0)", "note": "The O is on or near a site of its own, 1.0 Å from the nearest part of the defect, and has 1 H at 0.98 Å, 2 Ga at 1.91 to 2.09 Å and 1 Mg at 2.19 Å. The site of Ga that holds Mg is of kind 2 of 2, which has 6 O at 1.94 to 2.07 Å in the perfect crystal.", "r²SCAN": 2.05, "HSE06": 2.06, "PBEsol": 1.86}, {"member": "Si_Ga–H_i(0)", "note": "The O is on or near a site of its own, 1.7 Å from the nearest part of the defect, and has 1 Si at 1.73 Å and 3 Ga at 2.06 to 2.26 Å. The site of Ga that holds Si is of kind 1 of 2, which has 4 O at 1.84 to 1.87 Å in the perfect crystal.", "r²SCAN": 0.04, "HSE06": 0.02, "PBEsol": 0.01}, {"member": "Sn_Ga–H_i(0)", "note": "The O is on or near a site of its own, 2.0 Å from the nearest part of the defect, and has 2 Ga at 1.86 Å and 1 Sn at 2.03 Å. The site of Ga that holds Sn is of kind 2 of 2, which has 6 O at 1.94 to 2.07 Å in the perfect crystal. Another O's initial-state shift in r²SCAN is the other way, -0.66 eV against this one's +0.45.", "r²SCAN": 0.4, "HSE06": 0.4, "PBEsol": 0.35}, {"member": "Zn_Ga–H_i(0)", "note": "The O is on or near a site of its own, 1.0 Å from the nearest part of the defect, and has 1 H at 1.03 Å, 2 Ga at 1.90 to 2.03 Å and 1 Zn at 2.05 Å. The site of Ga that holds Zn is of kind 1 of 2, which has 4 O at 1.84 to 1.87 Å in the perfect crystal.", "r²SCAN": 1.36, "HSE06": 1.36, "PBEsol": 1.25}, {"member": "Zr_Ga–H_i(0)", "note": "The O is on or near a site of its own, 2.1 Å from the nearest part of the defect, and has 2 Ga at 1.86 Å and 1 Zr at 2.07 Å. The site of Ga that holds Zr is of kind 2 of 2, which has 6 O at 1.94 to 2.07 Å in the perfect crystal. Another O shifts the other way, by -0.44 eV in r²SCAN.", "r²SCAN": 0.21, "HSE06": 0.21, "PBEsol": 0.19}], "agreement": {"margin": 0.1, "all methods": {"on_each_member's_sign": {"agree": 11, "disagree": 0, "too_close_to_tell": 1}, "on_each_pair's_order": {"agree": 61, "disagree": 0, "too_close_to_tell": 5}}, "HSE06 against r²SCAN": {"on_each_member's_sign": {"agree": 11, "disagree": 0, "too_close_to_tell": 1}, "on_each_pair's_order": {"agree": 62, "disagree": 0, "too_close_to_tell": 4}, "mean_difference": 0.00583, "mean_absolute_difference_as_percent_of_the_mean_size": 0.9, "mean_absolute_difference_in_changes_between_members_as_percent_of_their_mean_size": 1.7}, "PBEsol against r²SCAN": {"on_each_member's_sign": {"agree": 11, "disagree": 0, "too_close_to_tell": 1}, "on_each_pair's_order": {"agree": 61, "disagree": 0, "too_close_to_tell": 5}, "mean_difference": -0.112, "mean_absolute_difference_as_percent_of_the_mean_size": 9.6, "mean_absolute_difference_in_changes_between_members_as_percent_of_their_mean_size": 8.2}}}, {"quantity": "the Ga 2p shift of the defect's own Ga, or else of the one whose bonds it changes most, or if our count of bonds finds none, of the one within 5.5 Å that has the largest initial-state shift, against its own site in the perfect crystal (or, if it's on none, the mean of the sites), in eV", "methods_and_checks": ["Each is a ΔSCF shift in VASP, with a whole core hole, on r²SCAN's structure in a cell of 170 sites, and is positive for a higher binding energy. A small v is a vacancy. This method missed its lab check: r²SCAN's shifts of hosts' atoms were a mean 56% off those measured for the same bonds at surfaces, at interfaces and in films, mostly too large at charged defects and too small at neutral ones, and its shifts of guests were 89% off. That of Si–H in silicon had the wrong sign, and no metal's line was checked."], "members": [{"member": "Al_Ga–H_i(+1)", "note": "The Ga is on or near a site of its own, 2.3 Å from the nearest part of the defect, and has 4 O at 1.81 to 1.94 Å. It was chosen for its initial-state shift. The site of Ga that holds Al is of kind 2 of 2, which has 6 O at 1.94 to 2.08 Å in the perfect crystal.", "r²SCAN": 0.79, "HSE06": 0.79, "PBEsol": 0.74}, {"member": "In_Ga–H_i(+1)", "note": "The Ga is on or near a site of its own, 2.3 Å from the nearest part of the defect, and has 4 O at 1.81 to 1.93 Å. It was chosen for its initial-state shift. The site of Ga that holds In is of kind 2 of 2, which has 6 O at 1.94 to 2.07 Å in the perfect crystal.", "r²SCAN": 0.8, "HSE06": 0.81, "PBEsol": 0.75}, {"member": "Si_Ga–H_i(0)", "note": "The Ga is on or near a site of its own, 1.7 Å from the nearest part of the defect, and has 1 H at 1.74 Å and 4 O at 1.86 to 1.93 Å. The site of Ga that holds Si is of kind 1 of 2, which has 4 O at 1.84 to 1.87 Å in the perfect crystal. Another Ga's initial-state shift in r²SCAN is the other way, +0.18 eV against this one's -0.16.", "r²SCAN": -0.24, "HSE06": -0.24, "PBEsol": -0.24}, {"member": "Sn_Ga–H_i(0)", "note": "The Ga is on or near a site of its own, 1.7 Å from the nearest part of the defect, and has 1 H at 1.70 Å and 4 O at 1.88 to 1.90 Å. The site of Ga that holds Sn is of kind 2 of 2, which has 6 O at 1.94 to 2.07 Å in the perfect crystal.", "r²SCAN": -0.52, "HSE06": -0.53, "PBEsol": -0.5}], "agreement": {"margin": 0.1, "all methods": {"on_each_member's_sign": {"agree": 4, "disagree": 0}, "on_each_pair's_order": {"agree": 5, "disagree": 0, "too_close_to_tell": 1}}, "HSE06 against r²SCAN": {"on_each_member's_sign": {"agree": 4, "disagree": 0}, "on_each_pair's_order": {"agree": 5, "disagree": 0, "too_close_to_tell": 1}, "mean_difference": 0.0, "mean_absolute_difference_as_percent_of_the_mean_size": 0.9, "mean_absolute_difference_in_changes_between_members_as_percent_of_their_mean_size": 1.2}, "PBEsol against r²SCAN": {"on_each_member's_sign": {"agree": 4, "disagree": 0}, "on_each_pair's_order": {"agree": 5, "disagree": 0, "too_close_to_tell": 1}, "mean_difference": -0.02, "mean_absolute_difference_as_percent_of_the_mean_size": 5.1, "mean_absolute_difference_in_changes_between_members_as_percent_of_their_mean_size": 5.2}}}]}